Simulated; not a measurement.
{"material": "Amm2 BaTiO₃(100) on P6₃/mmc MoSe₂(0001)", "family": "junctions of semiconductors and insulators", "design": {"substrate": "MoSe2", "film": "BaTiO3 Amm2", "fit": 1}, "method": "One abrupt interface between two stoichiometric slabs in vacuum, at 0 K, with the film strained to the substrate. The bulk runs that line the slabs up are on that build too, but HSE06's edges are from an earlier one, and keep the places that they have there against the middle of r²SCAN+rVV10's gap. Indices are on the axes of each space group's standard setting. Each crystal was relaxed beforehand in r²SCAN+rVV10 in VASP. The learned potential PET-MAD ranked its faces and endings, and with D3 chose the arrangement, and but for magnetic metals and some other magnets set the film's thinning and inner displacements and each slab's far face, which DFT at first holds as they are. On earlier builds of our DFT code (PAW, 480 eV, dipole correction), r²SCAN+rVV10 first relaxed up to 6 Å on each side of the interface, and the same atoms of each slab alone, for up to three pairs of endings. The reported pair is the one that then had the highest work of separation less the cost of its two cuts, which is the potential's less what the bare slabs gain in DFT. Our DFT code's own optimiser moved every atom of the film, in the joined cell and alone, and the substrate's outer layers in the joined cell. The bare substrate stayed as it was. Band edges are those of the unstrained bulk crystals in HSE06, plus any spin–orbit shift, lined up by the atoms' potentials in each slab's middle, and followed to the interface along any field there. The spin–orbit shifts of MoSe₂ and BaTiO₃ are from r²SCAN in VASP.", "check_against_measurements": {"summary": "The valence offsets were compared with published measurements on 103 pairs, whatever face was measured, and the conduction offsets on 40, many of them derived from measured gaps. They were 0.91 and 0.93 eV off (root mean square). Half of the valence offsets were within 0.38 eV, but 19 missed by over 1 eV, and the worst by 3.9 eV. Sorted afterwards, those with a face that is said to be made neutral by a partly filled plane, or with a warning of a field, did no better than predicting no change, and those with a gap of over 6 eV were about 1.2 eV off. The work and the dipole are unchecked. About a fifth of the library was added after this comparison: most of its magnets, ordered alloys and semimetals, every crystal of over 24 atoms, and those with Pr, Nd or a noble gas.", "properties": {"valence offset": {"bar": "missed, with a mean error in a change of 0.92 eV, against a bar of 0.35 and 1.76 for predicting no change", "least_change_taken_as_resolved": "0.95 eV"}, "conduction offset": {"bar": "missed, with a mean error in a change of 0.70 eV, against a bar of 0.35 and 1.42 for predicting no change", "least_change_taken_as_resolved": "0.95 eV"}}}, "warnings": ["Nothing tests how far the two crystals would react in time, or whether this interface could be grown. Other faces, endings or oxygen contents can give very different values."], "caution": "Some of these results are doubtful; see the notes after them.", "substrate": {"formula": "MoSe2", "space_group": "P6_3/mmc", "lattice_lengths_A": [3.31, 3.31, 13.126], "face": "(0001)", "cells_in_the_ending": 1, "outer_planes_before_relaxing": "Se, Mo at 1.7 Å", "on_the_relaxed_bare_face": "each element's outermost atom lies at a depth of 0.0 Å for Se and 1.7 Å for Mo", "hse06_gap_eV": 1.39, "r2scan_rvv10_gap_without_spin_orbit_coupling_eV": 1.0, "spin_orbit_coupling_included": true, "bare_ionisation_energy_eV": 5.39, "bare_electron_affinity_eV": 4.01}, "film": {"formula": "BaTiO3", "space_group": "Amm2", "lattice_lengths_A": [3.972, 5.668, 5.683], "face": "(100)", "cells_in_the_ending": 1, "outer_planes_before_relaxing": "TiO₂, BaO at 2.0 Å", "on_the_relaxed_bare_face": "each element's outermost atom lies at a depth of 0.0 Å for O, 0.1 Å for Ti and 1.9 Å for Ba", "note": "The lattice lengths are the unstrained crystal's, and the bare levels the strained film's.", "hse06_gap_eV": 3.52, "r2scan_rvv10_gap_without_spin_orbit_coupling_eV": 2.44, "spin_orbit_coupling_included": true, "bare_ionisation_energy_eV": 7.46, "bare_electron_affinity_eV": 3.94}, "fit": "3 cells of BaTiO₃(100) on 5 of MoSe₂(0001), with [001] along [1-100], in 47.4 Å² and 135 atoms; the film is strained by +0.9% and −2.7% in the plane, and started at +2.1% along its normal", "values": {"valence_offset_eV": -1.73, "conduction_offset_eV": 0.4, "work_of_separation_J_per_m2": 0.53, "shortest_distance_across_A": 2.91, "interface_dipole_eV": 0.34, "alignment": "straddling (type I), with the lower conduction edge in MoSe₂ and the higher valence edge in MoSe₂"}, "standard_errors": {}, "definitions": {"valence_offset_eV": "The film's valence edge less the substrate's.", "conduction_offset_eV": "The film's conduction edge less the substrate's.", "work_of_separation_J_per_m2": "The energy to part the interface into two relaxed slabs, with the film still strained.", "shortest_distance_across_A": "The shortest distance between an atom of the substrate and one of the film.", "interface_dipole_eV": "How far joining raises the film's levels against the substrate's, from where a common vacuum level puts them."}, "search": ["the learned potential PET-MAD, with D3's dispersion, relaxed 32 placings of 2 pairs of endings, and has a work of separation of 0.65 J/m² for this one", "MoSe₂ ends, before relaxing and in one cell of its face, in Se, Mo at 1.7 Å", "BaTiO₃ ends, before relaxing and in one cell of its face, in TiO₂, BaO at 2.0 Å"], "other_endings": ["ranked 0.17 J/m² behind, while the films were nearly rigid, was the pair with BaTiO₃ ending in BaO, TiO₂ at 2.0 Å", "only the first pair of endings had its film freed, so the others' values aren't given"], "bonding": "shortest distance across 2.91 Å (Ti–Se, the film's atom first); contacts within 1.17 times their covalent radii and 0.7 Å of both atoms' shortest: Ti–Se 6.3 per nm² at 2.91–3.14 Å", "structure": {"cell_A": [[0.0, 5.733, 0.0], [-8.275, -2.867, 0.0], [0.0, 0.0, 57.6]], "symbols": "Se Mo Se Se Mo Se Se Mo Se Se Mo Se Se Mo Se Se Mo Se Se Mo Se Se Mo Se Se Mo Se Se Mo Se Se Mo Se Se Mo Se Se Mo Se Se Mo Se Se Mo Se Se Mo Se Se Mo Se Se Mo Se Se Mo Se Se Mo Se Ba O Ti O O Ba O Ti O O Ba O Ti O O Ba O Ti O O Ba O Ti O O Ba O Ti O O Ba O Ti O O Ba O Ti O O Ba O Ti O O Ba O Ti O O Ba O Ti O O Ba O Ti O O Ba O Ti O O Ba O Ti O O Ba O Ti O O", "substrate_atoms": 60, "positions_from_the_learned_potential_A": [[-4.96, 0.96, 6.83], [-6.62, 1.91, 8.49], [-4.96, 0.95, 10.14], [-6.62, 1.91, 13.42], [-4.96, 0.96, 15.08], [-6.62, 1.91, 16.74], [-4.96, 0.96, 19.98], [-6.62, 1.91, 21.64], [-4.96, 0.96, 23.3], [-6.62, 1.89, 26.53], [-4.98, 0.94, 28.19], [-6.62, 1.9, 29.85], [-1.65, 0.96, 6.83], [-3.31, 1.91, 8.49], [-1.65, 0.95, 10.14], [-3.31, 1.91, 13.42], [-1.66, 0.96, 15.08], [-3.31, 1.91, 16.74], [-1.66, 0.96, 19.98], [-3.31, 1.91, 21.64], [-1.66, 0.96, 23.3], [-3.31, 1.89, 26.56], [-1.65, 0.94, 28.21], [-3.34, 1.89, 29.85], [-3.31, 3.82, 6.83], [-4.96, -0.96, 8.49], [-3.31, 3.82, 10.14], [-4.96, -0.96, 13.42], [-3.31, 3.82, 15.08], [-4.96, -0.96, 16.74], [-3.31, 3.82, 19.98], [-4.96, -0.96, 21.64], [-3.31, 3.82, 23.3], [-4.96, -0.98, 26.54], [-3.32, 3.8, 28.21], [-4.97, -0.97, 29.84], [-6.62, -1.91, 6.83], [-8.27, -0.96, 8.49], [-6.62, -1.91, 10.14], [0.0, 1.91, 13.42], [-6.62, -1.91, 15.08], [0.0, 1.91, 16.74], [-6.62, -1.91, 19.98], [0.0, 1.91, 21.64], [-6.62, -1.91, 23.3], [-0.01, 1.89, 26.55], [-6.62, -1.94, 28.19], [-8.26, -0.97, 29.84], [-8.27, 0.96, 6.83], [-1.65, 4.78, 8.49], [-8.27, 0.95, 10.14], [-1.66, 4.78, 13.42], [0.0, 3.82, 15.08], [-1.66, 4.78, 16.74], [0.0, 3.82, 19.98], [-1.66, 4.78, 21.64], [0.0, 3.82, 23.3], [-1.66, 4.77, 26.56], [-8.26, 0.94, 28.2], [-1.64, 4.75, 29.85], [-1.31, 1.95, 50.73], [-1.33, 4.8, 50.77], [-1.3, 4.82, 48.88], [-2.71, 3.37, 48.85], [-8.22, 0.51, 48.85], [-1.3, 1.95, 46.8], [-1.33, 4.8, 46.79], [-1.24, 4.85, 44.86], [-2.74, 3.33, 44.8], [-8.26, 0.5, 44.81], [-1.3, 1.96, 42.8], [-1.34, 4.8, 42.76], [-1.24, 4.85, 40.81], [-2.74, 3.33, 40.75], [-8.26, 0.5, 40.75], [-1.3, 1.96, 38.75], [-1.34, 4.8, 38.71], [-1.31, 4.92, 36.77], [-2.71, 3.31, 36.73], [-8.2, 0.45, 36.73], [-1.32, 1.98, 34.68], [-1.32, 4.78, 34.73], [-1.32, 4.93, 32.84], [-2.71, 3.28, 32.74], [-8.2, 0.41, 32.74], [-6.83, 1.95, 50.73], [-6.84, -0.93, 50.77], [-6.81, -0.92, 48.88], [-8.23, -2.37, 48.85], [-5.47, 3.38, 48.85], [-6.82, 1.95, 46.8], [-6.85, -0.93, 46.79], [-6.76, -0.88, 44.86], [-8.26, -2.41, 44.8], [-5.5, 3.37, 44.81], [-6.81, 1.96, 42.8], [-6.85, -0.93, 42.76], [-6.76, -0.88, 40.81], [-8.26, -2.41, 40.75], [-5.5, 3.37, 40.75], [-6.81, 1.96, 38.75], [-6.85, -0.93, 38.71], [-6.83, -0.81, 36.78], [-8.22, -2.42, 36.73], [-5.45, 3.32, 36.73], [-6.83, 1.97, 34.67], [-6.84, -0.97, 34.72], [-6.84, -0.81, 32.85], [-8.23, -2.47, 32.71], [-5.43, 3.25, 32.7], [-4.07, -0.92, 50.73], [-4.08, 1.94, 50.77], [-4.06, 1.95, 48.88], [-5.47, 0.5, 48.85], [-2.71, 0.51, 48.85], [-4.06, -0.91, 46.8], [-4.09, 1.94, 46.79], [-4.0, 1.98, 44.86], [-5.5, 0.46, 44.8], [-2.75, 0.5, 44.81], [-4.05, -0.91, 42.8], [-4.09, 1.94, 42.76], [-4.0, 1.98, 40.81], [-5.5, 0.46, 40.75], [-2.75, 0.5, 40.75], [-4.05, -0.91, 38.75], [-4.09, 1.94, 38.71], [-4.07, 2.06, 36.77], [-5.47, 0.45, 36.73], [-2.69, 0.45, 36.73], [-4.08, -0.89, 34.68], [-4.08, 1.9, 34.72], [-4.06, 2.06, 32.84], [-5.48, 0.39, 32.72], [-2.68, 0.4, 32.73]], "relaxed_positions_A": [[-4.96, 0.96, 6.83], [-6.62, 1.91, 8.49], [-4.96, 0.95, 10.14], [-6.62, 1.91, 13.42], [-4.96, 0.96, 15.08], [-6.62, 1.91, 16.74], [-4.96, 0.96, 19.98], [-6.62, 1.91, 21.64], [-4.96, 0.96, 23.3], [-6.61, 1.91, 26.53], [-4.96, 0.95, 28.19], [-6.61, 1.92, 29.85], [-1.65, 0.96, 6.83], [-3.31, 1.91, 8.49], [-1.65, 0.95, 10.14], [-3.31, 1.91, 13.42], [-1.66, 0.96, 15.08], [-3.31, 1.91, 16.74], [-1.66, 0.96, 19.98], [-3.31, 1.91, 21.64], [-1.66, 0.96, 23.3], [-3.29, 1.91, 26.56], [-1.64, 0.96, 28.23], [-3.33, 1.92, 29.85], [-3.31, 3.82, 6.83], [-4.96, -0.96, 8.49], [-3.31, 3.82, 10.14], [-4.96, -0.96, 13.42], [-3.31, 3.82, 15.08], [-4.96, -0.96, 16.74], [-3.31, 3.82, 19.98], [-4.96, -0.96, 21.64], [-3.31, 3.82, 23.3], [-4.95, -0.96, 26.53], [-3.31, 3.83, 28.2], [-4.95, -0.95, 29.85], [-6.62, -1.91, 6.83], [-8.27, -0.96, 8.49], [-6.62, -1.91, 10.14], [0.0, 1.91, 13.42], [-6.62, -1.91, 15.08], [0.0, 1.91, 16.74], [-6.62, -1.91, 19.98], [0.0, 1.91, 21.64], [-6.62, -1.91, 23.3], [0.01, 1.91, 26.56], [-6.59, -1.91, 28.19], [-8.22, -0.95, 29.86], [-8.27, 0.96, 6.83], [-1.65, 4.78, 8.49], [-8.27, 0.95, 10.14], [-1.66, 4.78, 13.42], [0.0, 3.82, 15.08], [-1.66, 4.78, 16.74], [0.0, 3.82, 19.98], [-1.66, 4.78, 21.64], [0.0, 3.82, 23.3], [-1.64, 4.79, 26.56], [-8.25, 0.96, 28.21], [-1.64, 4.77, 29.86], [-1.69, 2.03, 50.59], [-1.7, 4.86, 50.63], [-1.68, 4.92, 48.7], [-3.09, 3.42, 48.71], [-8.58, 0.56, 48.71], [-1.68, 2.02, 46.66], [-1.71, 4.87, 46.71], [-1.62, 4.88, 44.64], [-3.11, 3.42, 44.68], [-8.63, 0.59, 44.68], [-1.67, 2.01, 42.67], [-1.71, 4.88, 42.71], [-1.62, 4.89, 40.62], [-3.12, 3.42, 40.68], [-8.63, 0.59, 40.68], [-1.68, 2.03, 38.67], [-1.71, 4.86, 38.7], [-1.69, 4.99, 36.65], [-3.09, 3.39, 36.68], [-8.58, 0.52, 36.68], [-1.69, 2.05, 34.61], [-1.7, 4.85, 34.69], [-1.69, 5.0, 32.76], [-3.09, 3.36, 32.7], [-8.58, 0.49, 32.7], [-7.22, 2.03, 50.59], [-7.21, -0.87, 50.63], [-7.19, -0.82, 48.74], [-8.59, -2.3, 48.71], [-5.83, 3.43, 48.71], [-7.2, 2.02, 46.66], [-7.22, -0.86, 46.66], [-7.13, -0.85, 44.71], [-8.63, -2.31, 44.68], [-5.87, 3.46, 44.67], [-7.19, 2.01, 42.67], [-7.23, -0.86, 42.66], [-7.13, -0.84, 40.71], [-8.63, -2.31, 40.68], [-5.87, 3.46, 40.67], [-7.19, 2.04, 38.67], [-7.22, -0.87, 38.66], [-7.21, -0.74, 36.71], [-8.61, -2.35, 36.68], [-5.82, 3.39, 36.67], [-7.2, 2.04, 34.6], [-7.21, -0.89, 34.66], [-7.23, -0.72, 32.78], [-8.62, -2.39, 32.69], [-5.81, 3.33, 32.66], [-4.43, -0.84, 50.59], [-4.46, 2.0, 50.63], [-4.44, 2.05, 48.74], [-5.84, 0.56, 48.71], [-3.08, 0.57, 48.71], [-4.43, -0.85, 46.66], [-4.47, 2.01, 46.66], [-4.38, 2.02, 44.71], [-5.87, 0.56, 44.67], [-3.11, 0.6, 44.68], [-4.43, -0.85, 42.68], [-4.47, 2.01, 42.66], [-4.37, 2.02, 40.71], [-5.88, 0.55, 40.67], [-3.11, 0.59, 40.68], [-4.44, -0.83, 38.67], [-4.46, 2.0, 38.66], [-4.45, 2.13, 36.71], [-5.85, 0.52, 36.67], [-3.06, 0.52, 36.68], [-4.46, -0.82, 34.6], [-4.45, 1.97, 34.66], [-4.44, 2.14, 32.79], [-5.86, 0.46, 32.66], [-3.05, 0.47, 32.68]], "largest_force_eV_per_A": 0.021}, "notes_on_the_results": {"warnings": ["The film is thin, and has vacuum above it, so one under an electrode could keep more polarisation. Where the cell is wide enough, it may have lost its field by splitting into columns that are polarised in opposite directions, in a pattern that depends on the cell and can differ between the joined cell and the film alone. The comparison with measurements had nearly rigid films, and doesn't test a freed one.", "The pairs of endings were ranked with nearly rigid films, and another could come first if its film were freed too. The standard errors don't allow for that, or for a tie."]}, "run_times": ["structure search with the learned potential PET-MAD and D3 (135 atoms): 281 s on 16 vCPUs (AMD EPYC).", "r²SCAN+rVV10 potentials and edges of a bulk crystal in our DFT code, 2 runs (5 to 6 atoms): 5 to 17 s each on 16 vCPUs (AMD EPYC, Intel Xeon).", "HSE06 band edges of a bulk crystal in our DFT code, 2 runs (5 to 6 atoms): 9 to 19 s each on 16 vCPUs (AMD EPYC, Intel Xeon).", "r²SCAN+rVV10 relaxation of a slab in our DFT code, 5 runs (60 to 135 atoms): 56 to 649 s each on 16 vCPUs (AMD EPYC).", "r²SCAN+rVV10 single point of a slab in our DFT code, 5 runs (60 to 135 atoms): 53 to 899 s each on 16 vCPUs (AMD EPYC, Intel Xeon).", "r²SCAN+rVV10 single point of a slab in our DFT code, 2 runs (135 atoms): 203 to 330 s each on 16 vCPUs (AMD EPYC).", "r²SCAN+rVV10 single point of a slab in our DFT code, 3 runs (60 to 75 atoms): 61 to 117 s each on 8 vCPUs (AMD EPYC).", "potentials and band edges of a bulk crystal in our DFT code, in r²SCAN+rVV10, 2 runs (5 to 6 atoms): 5 s each on 16 vCPUs (AMD EPYC).", "r²SCAN+rVV10 relaxation of a slab in our DFT code, by its own optimiser, 2 runs (75 to 135 atoms): 236 to 520 s each on 32 vCPUs (AMD EPYC, Intel Xeon).", "HSE06 band edges of MoSe₂, at listed points and over the zone, in our DFT code (6 atoms): 13 s on 16 vCPUs (AMD EPYC).", "HSE06 band edges of BaTiO₃, at listed points and over the zone, in our DFT code (5 atoms): 12 s on 16 vCPUs (Intel Xeon)."]}